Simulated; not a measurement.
{"formula": "CsTcF8", "space_group": "P4/nmm", "property": "band gap", "method": {"name": "HSE06, without phonons or spin–orbit coupling, but for the values that name the coupling", "program": "dft", "known_error": "We have no test on such crystals, and in our tests on other compounds of early transition metals HSE06 was usually wider than the measured gap, mostly an edge of absorption, by 0.4 to 1.0 eV."}, "notes": ["Coordinates of k are in the reciprocal axes of the conventional cell."], "values": {"band_gap_eV": 2.62, "gap_type": "direct", "valence_top_at": "M", "conduction_bottom_at": "M", "least_direct_gap_eV": 2.62, "band_gap_with_spin_orbit_eV": 2.62}, "structure": {"origin_choice": 2, "cell": {"a": 7.867, "c": 5.063}, "sites": [["Cs", "2a", 0.75, 0.25, 0], ["Tc", "2c", 0.25, 0.25, 0.3823], ["F", "8i", 0.25, 0.0466, 0.5807], ["F", "8j", 0.1067, 0.1067, 0.1767]], "relaxed_in": "r²SCAN", "starting_structure": "a guess, made by putting other elements into another crystal's structure, and relaxing or resizing it with learned potentials"}, "ground_state": {"method": "r²SCAN", "program": "dft", "energy_above_hull_meV_per_atom": 0, "band_gap_eV": 1.24, "magnetic_order": "none"}, "notes_on_the_results": {"notes": ["The valence bands are as high at a point near k = (0, 0, 0.25), to within 0.01 eV.", "The conduction bands are as low at Γ, to within 0.01 eV.", "Spin–orbit coupling doesn't change the gap in r²SCAN on this structure, and so is taken not to change HSE06's."]}, "run_times": {"this_property": ["HSE06 single point with band energies (20 atoms, 54 k-points, bands at 6 k-points): 24 s on 16 vCPUs (AMD EPYC).", "r²SCAN+SOC single point with band energies (20 atoms, 45 k-points, with a search for the band edges over many further k-points): 11 s on 16 vCPUs (AMD EPYC).", "Together these used 9.3 vCPU-minutes.", "Of these, the runs added for a study of the band edges with spin–orbit coupling (methods run: r²SCAN+SOC) used 2.9 vCPU-minutes.", "A calculation may also rest on runs that weren't added for it."]}}